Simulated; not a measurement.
{"property": "local vibrational modes of a defect", "host": "4H-SiC", "formula": "SiC", "defect": "F on a site of C paired with a vacancy of Si", "symbol": "F_C–v_Si", "charge": "-1", "space_group_of_the_host": "P6_3mc", "series": ["Local modes of F on a site of C paired with another defect, in 4H-SiC", "Local modes of F_C–v_Si in 4H-SiC, by charge", "Local modes of F_C–v_Si(-1) across hosts"], "method": "Every value is calculated by DFT, and not measured, in the plane-wave PAW program VASP 6.6.1, and is in the meta-GGA r²SCAN unless it's under another method's name. The cell has 96 sites, on the lattice of r²SCAN in our DFT code, with one mean-value k-point, a cutoff of 500 eV and the PAW files C_GW_new, F_GW_new and Si. Its charge has a uniform background, and its forces no correction for that. Each run began with a rough one in PBEsol, from neutral atoms, whose mismatch in charge can set off a BRMIX warning there. The form and spin that it starts from were the lowest at this charge in HSE06, in a search of many sites, shapes and spins in our DFT code, on an earlier build, in which this charge is stable for some Fermi levels. That leaves out states whose carrier spreads into the host's bands. Such a search misses a lower form in about 4% of cases. r²SCAN relaxed that start, and moved the light atom (F#1) by ±0.02 Å along three axes. The other force constants began as the perfect supercell's in r²SCAN, with guessed springs for new bonds. Those that a local mode needs were then calculated, by further moves along it, until at least 95% of it lay along calculated moves. That analysis is by our own code. To compare methods, the screened hybrid HSE06 and the GGAs PBEsol and RPBE were each set to relax the defect in that cell, and to move one light atom there along its stiffest axis. All keep that one lattice. Each method's own would change its values. There is no dispersion term, spin–orbit coupling, temperature or zero-point expansion of the lattice.", "lab_check": "For modes of heavier atoms, r²SCAN passed a check against 45 measured lines in semiconductors, with none in an oxide. It found no mode for one. Its harmonic values of the rest were 2.0% off on average and 9% at worst, and its changes between defects in one host were 8% off, with the right sign in 269 of the 270 that were over 3%. HSE06 was about 2% off, and PBEsol and RPBE 3 to 4% too low. Over both H and heavier atoms, 45 isotope shifts were 4.6% off. Most of the measured lines were read in abstracts, reviews and tables, and no mode in a gap of the host's bands was among them.", "known_error": "In 95 defects in oxides, nitrides and other crystals with wide gaps, a cell of about twice this size changed local modes by 0.5% on average and 2.6% at most, but for one that relaxed otherwise. A 2×2×2 k-mesh changed those of about 120 defects by 0.2% on average and 3% at most. Harder PAW files at 950 eV changed 115 defects' modes by 0.5% on average and 7% at most. Moving every atom changed three defects' by at most 0.2%. A mode near a band's edge can count as local in one cell and not in another, and one can be missed if it's weakly localised, above all in a gap, or if it lies mostly on a displaced neighbour. Under 1,000 cm⁻¹ HSE06's values, which come from its forces, are now and then rough. ", "definitions": "A local mode here lies outside the perfect crystal's phonon bands (over 1% above their top, or in a gap and 2.5% clear of them), and has at least 30% of its kinetic energy on the light atoms and their neighbours. The defect's other atoms may have modes of their own, which are given apart, and only where they were calculated and lie over 2% above the bands. The point group is that of the atoms within about 3 Å of the defect, to 0.05 Å. Modes that it makes degenerate are given as one, at their mean, since the cell's shape and its k-points can split them, and can lower the point group too. Wavenumbers are harmonic unless they're called anharmonic, and are for each element's commonest isotope. Whether a mode shows in infrared absorption or Raman scattering isn't calculated. A light atom's force constants and own wavenumbers are with every other atom held, along its three principal axes, and aren't lines of a spectrum. Its quartiles are those of the wavenumbers among which its kinetic energy along that axis is shared once all atoms move. Inside the host's bands these are rough, since they rest mostly on the perfect crystal's force constants, and are no sharp lines. A small v is a vacancy.", "structure_in_r²SCAN": {"shape": "One F lies on a 4-fold site of C, with 3 Si at 1.90 to 2.37 Å. A 4-fold site of Si is empty, 2.11 Å from the F.", "point_group": "Cs", "atoms_Å": {"F#1": "0.000 0.000 0.000", "Si#2": "1.441 -1.097 0.583", "Si#3": "-0.236 1.803 0.579", "Si#4": "-0.260 -0.143 -2.354"}, "largest_force_left_eV/Å": 0.005}, "electrons_in_r²SCAN": {"net_spin_μB": 0, "least_gap_within_one_spin_at_the_k_point_eV": 0.88, "energies_of_other_net_spins_above_it_unrelaxed_eV": {"2 μB": 0.91}}, "top_of_the_host's_phonon_bands_in_r²SCAN": "956 cm⁻¹, from the force constants of a perfect cell of 160 sites. Those lack the long-range field of the longest longitudinal optical waves, which may lie higher, or in a gap. Without that field a gap among the optical bands can also close, and a mode in it then isn't listed.", "local_modes": "In r²SCAN none was found about F#1, whose motion is shared among the host's own modes, or only weakly localised.", "light_atoms_in_r²SCAN": [{"atom": "F#1", "neighbours_Å": {"Si#2": 1.903, "Si#3": 1.908, "Si#4": 2.373}, "principal_axes": [{"axis": "-0.87 -0.48 -0.14", "force_constant_eV/Å²": 6.39, "own_wavenumber_cm⁻¹": 302, "quartiles_cm⁻¹": [240, 270, 340]}, {"axis": "0.12 -0.47 0.88", "force_constant_eV/Å²": 3.85, "own_wavenumber_cm⁻¹": 235, "quartiles_cm⁻¹": [180, 180, 240]}, {"axis": "-0.49 0.74 0.46", "force_constant_eV/Å²": 3.78, "own_wavenumber_cm⁻¹": 232, "quartiles_cm⁻¹": [180, 180, 200]}]}], "own_wavenumber_of_F#1_along_its_stiffest_axis": {"by_method_cm⁻¹": {"r²SCAN": 302, "HSE06": 306, "PBEsol": 283, "RPBE": 285}, "methods'_range_as_%_of_their_mean": 7.6}, "bonds_by_method_Å": {"mean from F#1 to Si#2 and Si#3": {"r²SCAN": 1.905, "HSE06": 1.906, "PBEsol": 1.933, "RPBE": 1.953}}, "host_crystal": {"primitive_cell_Å": ["3.0779 0.0000 0.0000", "-1.5390 2.6655 0.0000", "0.0000 0.0000 10.0772"], "supercell_matrices": {"96 sites": [[4, 2, 0], [-2, 2, 0], [1, 2, 1]]}}, "run_times": ["r²SCAN relaxation, force constants and local modes, in VASP, in the small cell (95 atoms): 891 s on 16 vCPUs (Intel Xeon).", "HSE06 relaxation and displacements, in VASP, in the small cell (95 atoms): 781 s on 32 vCPUs (AMD EPYC).", "PBEsol relaxation and displacements, in VASP, in the small cell (95 atoms): 205 s on 16 vCPUs (AMD EPYC).", "RPBE relaxation and displacements, in VASP, in the small cell (95 atoms): 262 s on 16 vCPUs (AMD EPYC).", "r²SCAN single point at another spin, in VASP, in the small cell (95 atoms): 293 s on 16 vCPUs (AMD EPYC)."]}